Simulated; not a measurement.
{"formula": "BaAu2Zn6", "space_group": "P4/mmm", "property": "plasma frequency and Fermi velocity", "method": {"name": "r²SCAN", "program": "The DFT code and BoltzTraP2 26.3.1", "known_error": "In our tests on 28 metals, its plasma frequencies missed the measured ones by 13% in the median and were mostly too high, most of all in the magnets Fe and FeSn, at 1.7 and 2.6 times the measured."}, "notes": ["BoltzTraP2 interpolated the bands from 288 irreducible k-points. The sums over the Fermi surface are at 300 K, without spin–orbit coupling. The plasma frequency is Drude's, unscreened. All electrons are taken to have one mean free path λ, which isn't calculated. Correlations that make electrons heavier are left out."], "structure": {"cell": {"a": 4.362, "c": 8.938}, "sites": [["Ba", "1a", 0, 0, 0], ["Au", "2h", 0.5, 0.5, 0.1624], ["Zn", "1b", 0, 0, 0.5], ["Zn", "1d", 0.5, 0.5, 0.5], ["Zn", "4i", 0, 0.5, 0.3265]], "relaxed_in": "r²SCAN", "starting_structure": "a guess, made by putting other elements into a known structure and scaling its cell"}, "values": {"plasma_frequency_eV": 6.34, "rms_fermi_velocity_1e5_m_per_s": 9.65, "resistivity_times_mean_free_path_1e-16_ohm_m2": 12.4, "lowest_plasma_frequency_eV": 4.49, "highest_plasma_frequency_eV": 7.08, "resistivity_times_mean_free_path_along_best_axis_1e-16_ohm_m2": 10.1, "resistivity_times_mean_free_path_along_worst_axis_1e-16_ohm_m2": 23.3}, "ground_state": {"method": "r²SCAN", "program": "dft", "energy_above_hull_meV_per_atom": 103, "magnetic_order": "none"}, "notes_on_the_results": {"notes": ["The plasma frequency is 7.08 eV in the ab plane and 4.49 along c, with a root mean square of 6.34. On their own k-mesh, these sums have 0.31 states per eV and atom at the Fermi level.", "The resistivity times λ is 10.1 × 10⁻¹⁶ Ω m² in the ab plane and 23.3 along c, with a harmonic mean of 12.4."]}, "run_times": {"this_property": ["r²SCAN single point with band energies (9 atoms, 294 k-points, bands at 56 k-points): 21 s on 4 vCPUs (AMD EPYC).", "r²SCAN single point with band energies, 4 runs (9 atoms, 294 k-points): from 11 s (bands at 320 k-points) to 20 s (bands at 288 k-points) on 16 vCPUs, summing to 55 s.", "BoltzTraP2, band interpolation and Boltzmann transport, 3 runs (9 atoms): from 13 s (7 bands, 288 irreducible k-points) to 19 s (7 bands, 126 irreducible k-points) on 4 vCPUs (AMD EPYC), summing to 47 s.", "Together these used 19 vCPU-minutes."]}}